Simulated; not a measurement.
{"formula": "Ba3Sc2MoO9", "space_group": "P-3m1", "property": "lattice thermal conductivity", "of": {"temperature_K": 300}, "method": {"name": "the phonons' Boltzmann equation with three-phonon, four-phonon and isotope scattering, and wave-like tunnelling between branches, on forces from r²SCAN", "program": "The DFT code, phono3py 4.13 and FourPhonon 1.3, with our own scripts for the force constants", "known_error": "In our test of r²SCAN near 300 K on 44 crystals that are bonded in three dimensions, it lay typically 13% above single crystals' measured values and 50% above polycrystals', and one in ten was off by a factor of 2."}, "notes": ["The crystal is taken as perfectly ordered, and any mixing of its elements on one kind of site, as in a solid solution, would usually lower the conductivity, and greatly if their masses differ widely.", "The conductivity is a mean over directions, for the perfect lattice as it is at 0 K, whether or not that survives to this temperature.", "The force constants were fitted to the forces in 84 randomly displaced supercells, with Born charges found by perturbation theory with r²SCAN.", "The strongest bonds set the cubic forces' share, which says little of a loosely held atom.", "The carriers' medians are weighted by the heat that each mode carries, and that of the free path needn't be the product of the other two. These medians follow whichever modes still carry the heat, so more scattering can raise them.", "Branches are counted from the lowest at each wavevector.", "The phonons' mesh has 567 wavevectors, and a listed mode's share of the heat is that of all its equivalent wavevectors together. The modes nearest Γ also stand for the longer waves that the mesh misses, so their shares, and those of the lowest frequencies, depend on the mesh.", "Tunnelling between branches is in the conductivity, and is left out of the shares of the heat and of the medians.", "An element's sites are numbered in the order in which the structure lists them.", "Wavevectors q are in the reciprocal axes of the conventional cell.", "The remaining notes are on the crystal's structure and ground state.", "The gap in r²SCAN is typically 20 to 30% too narrow, by our tests."], "structure": {"cell": {"a": 5.819, "c": 7.14}, "sites": [["Ba", "1a", 0, 0, 0], ["Ba", "2d", "1/3", "2/3", 0.326], ["Sc", "2d", "1/3", "2/3", 0.8433], ["Mo", "1b", 0, 0, 0.5], ["O", "3e", 0.5, 0, 0], ["O", "6i", 0.157, 0.843, 0.6545]], "relaxed_in": "r²SCAN", "starting_structure": "a guess, made by putting other elements into another crystal's structure, and relaxing or resizing it with learned potentials"}, "values": {"conductivity_W_per_m_K": 4.9, "conductivity_by_axis_W_per_m_K": {"a": 4.8, "b": 4.8, "c": 4.9}, "isotopically_pure_conductivity_W_per_m_K": 4.9, "conductivity_in_100_nm_grains_W_per_m_K": 3.6, "frequency_below_which_heat_is_carried_in_100_nm_grains_cm-1": {"50%": 107, "90%": 318}, "percent_of_heat_by_the_lowest_three_branches_in_100_nm_grains": 46, "lattice_thermal_diffusivity_mm2_per_s": 2.0, "isochoric_heat_capacity_MJ_per_m3_K": 2.42, "heat_carriers": {"median_free_path_nm": 22, "median_speed_km_per_s": 3.0, "median_lifetime_ps": 6.1, "percent_of_heat_capacity_that_carries_half_the_heat": 0.86}, "frequency_below_which_heat_is_carried_cm-1": {"50%": 65, "90%": 289}, "percent_of_heat_by_frequency_cm-1": {"0 to 50": 36, "50 to 100": 27, "100 to 150": 9, "150 to 200": 10, "200 to 250": 6, "250 to 300": 3, "300 to 350": 6, "over 350": 4}, "percent_of_heat_by_branch": {"1": 18, "2": 21, "3": 22, "4": 1, "5": 1, "6": 1, "7 to 45": 37}, "modes_that_carry_the_most_heat": [{"branch": 3, "at": "q = (1/9, 0, 0)", "equivalent_wavevectors": 6, "frequency_cm-1": 48, "speed_km_per_s": 6.1, "lifetime_ps": 26, "percent_of_heat": 8.5}, {"branch": 2, "at": "q = (1/9, 0, 0)", "equivalent_wavevectors": 6, "frequency_cm-1": 28, "speed_km_per_s": 3.6, "lifetime_ps": 36, "percent_of_heat": 4.1}, {"branch": 3, "at": "q = (0, 0, 1/7)", "equivalent_wavevectors": 2, "frequency_cm-1": 43, "speed_km_per_s": 6.2, "lifetime_ps": 33, "percent_of_heat": 3.7}, {"branch": 1, "at": "q = (1/9, 0, 0)", "equivalent_wavevectors": 6, "frequency_cm-1": 27, "speed_km_per_s": 3.5, "lifetime_ps": 33, "percent_of_heat": 3.6}, {"branch": 3, "at": "q = (1/9, 0, 1/7)", "equivalent_wavevectors": 6, "frequency_cm-1": 62, "speed_km_per_s": 5.5, "lifetime_ps": 13, "percent_of_heat": 2.9}, {"branch": 2, "at": "q = (0, 1/9, 1/7)", "equivalent_wavevectors": 6, "frequency_cm-1": 37, "speed_km_per_s": 3.5, "lifetime_ps": 30, "percent_of_heat": 2.7}, {"branch": 1, "at": "q = (0, 1/9, 1/7)", "equivalent_wavevectors": 6, "frequency_cm-1": 37, "speed_km_per_s": 3.4, "lifetime_ps": 30, "percent_of_heat": 2.6}, {"branch": 3, "at": "q = (0, 1/9, 1/7)", "equivalent_wavevectors": 6, "frequency_cm-1": 61, "speed_km_per_s": 5.3, "lifetime_ps": 12, "percent_of_heat": 2.5}], "heat_capacity_weighted_anharmonic_linewidth_percent_of_frequency": 2.3, "cubic_forces_at_classical_thermal_displacements_percent_of_harmonic": 14, "four_phonon_percent_of_heat_carrying_phonons_scattering": 9, "tunnelling_percent_of_conductivity": 11}, "ground_state": {"method": "r²SCAN", "program": "dft", "energy_above_hull_meV_per_atom": 0, "magnetic_order": "none"}, "notes_on_the_results": {"notes": ["The conductivity would be 10% higher without four-phonon scattering, and unchanged in the relaxation-time approximation.", "Our own correction for the longest sound waves, which phono3py's mesh samples poorly, gives 13% of the conductivity.", "The grains' walls are taken to scatter every phonon. The conductivity in grains includes 0.56 W/(m K) of tunnelling, which was calculated again with the walls' scattering added to the modes' widths.", "Tunnelling isn't calculated again for the mean values without four-phonon scattering and with one isotope of each element, but is held at 0.56 W/(m K).", "By the fitted force constants, the lowest optical mode at Γ is 95 cm⁻¹, moving the atoms mostly along c, with 96% of its kinetic energy on Ba (61% on Ba1 and 35% on Ba2); and the lowest mode of the waves that double the cell, at A, is 70 cm⁻¹, moving the atoms mostly perpendicular to c, with 84% of its kinetic energy on Ba (54% on Ba1 and 30% on Ba2) and 11% on Sc. A mode can be low because its atoms are heavy, so these shares needn't show which atom is held most loosely.", "A separate calculation of its harmonic spectrum, by frozen waves, found no imaginary mode at its own wavevectors."]}, "run_times": {"this_property": ["Drawing of randomly displaced supercells: 2 s on 4 vCPUs (AMD EPYC).", "r²SCAN single point, 72 runs: from 9 s (75 atoms, 4 k-points) to 19 s (75 atoms, 9 k-points) on 16 vCPUs (AMD EPYC), summing to 14 min.", "r²SCAN single point, 16 runs (45 atoms): from 18 s (6 k-points) to 27 s (2×2×2 k-mesh) on 4 vCPUs (AMD EPYC), summing to 6.2 min.", "r²SCAN DFPT permittivity and Born charges with their ground state (15 atoms, 100 k-points, further k-points of its own for the field's response): 17 s on 16 vCPUs (AMD EPYC).", "phono3py and FourPhonon, phonon Boltzmann transport with three-phonon scattering and randomly sampled four-phonon processes, after a fit of force constants to given forces (15 atoms, 567 three-phonon q-points): 7.9 min on 16 vCPUs (AMD EPYC).", "Together these used 6.3 vCPU-hours."]}}